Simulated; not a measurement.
{"material": "P6₃/mmc Cr₂AlC(10-10) on P-4m2 AlGaAs₂(100) [zincblende (110)]", "family": "metals on semiconductors and insulators", "design": {"substrate": "AlGaAs2", "film": "Cr2AlC", "fit": 1}, "method": "One abrupt interface between two stoichiometric slabs in vacuum, at 0 K, with the film strained to the substrate. Indices are on the axes of each space group's standard setting. Each crystal was relaxed beforehand in r²SCAN+rVV10 in VASP. The learned potential PET-MAD ranked its faces and endings, and with D3 chose the arrangement, and but for magnetic metals and some other magnets set the film's thinning and inner displacements and each slab's far face, which DFT holds as they are. r²SCAN+rVV10 in our DFT code (PAW, 480 eV, dipole correction) relaxed up to 6 Å on each side of the interface, and the same atoms of each slab alone, for up to three pairs of endings. The values are those of the pair with the highest work of separation less the cost of its two cuts, which is the potential's less what the bare slabs gain in DFT. Band edges are those of the unstrained bulk crystals in HSE06, plus any spin–orbit shift from r²SCAN in VASP, lined up by the atoms' potentials in each slab's middle, and followed to the interface along any field there.", "check_against_measurements": {"summary": "The barriers were compared with published measurements on 249 pairs, whatever face was measured and with a pair's two barriers related by its measured gap, and were 0.45 eV off for electrons and 0.53 for holes (root mean square), with the largest misses on wide gaps. Their differences between two substrates under one metal beat predicting none, though for electrons only narrowly without the gaps of over 5 eV, but those between two metals on one substrate didn't: they were 0.44 eV off against 0.38, though 70% of those measured at 0.2 eV or more had the right sign. The works were compared with those of 62 pairs, mostly from liquid drops on ceramics or glass and then raised by 28% (the median by which the solid metals' calculated surface energies exceed their liquids' measured surface tensions), and were 0.76 J/m² too high on average, most of all on nitrides, SiC and diamond, and their differences were worse than predicting none (1.04 against 0.54 J/m²). The dipole is unchecked. Where two metals' barriers were calculated to differ by 0.65 eV or more, the measured difference was typically a third of that, so a ranking of metals is the calculation's, and may not hold in real contacts. The 25 electron barriers that were calculated at 0.6 eV or less, with 1.5 eV or more for holes, were 0.5 eV too low on average. About a fifth of the library was added after this comparison: most of its magnets, ordered alloys and semimetals, every crystal of over 24 atoms, and those with Pr, Nd or a noble gas. Eleven electron barriers with those metals, seven of them Cr's, were then 0.77 eV off, or 0.43 without Cr on BN, which was 2.2 eV too low. Three more were stopped unfinished.", "properties": {"electron barrier": {"bar": "missed, with an error in a change of substrate of 0.63 eV, against a bar of 0.40 and 1.31 for predicting no change", "least_change_taken_as_resolved": "0.65 eV"}, "hole barrier": {"bar": "missed, with an error in a change of substrate of 0.80 eV, against a bar of 0.40 and 1.71 for predicting no change", "least_change_taken_as_resolved": "0.8 eV"}}, "failed": {"a barrier's change between two metals on one substrate": "an error of 0.44 eV, against a bar of 0.40 and 0.38 for predicting no change", "work of separation": "an error in a change of 1.04 J/m², against a bar of 0.45 and 0.54 for predicting no change"}}, "known_limit": "Against measurements of liquid metals on crystals with a gap, this method's works of separation did worse than predicting no change. They are those of ideal, clean faces, and can be many times the measured ones, above all on diamond, SiC and nitrides.", "warnings": ["Under this face, AlGaAs₂'s ordered cell has planes with unlike shares of Ga and Al, where a random alloy's are alike. So its bare levels and the values belong to this ordering and ending, and needn't be the alloy's.", "Cr₂AlC is taken to have no magnetic order, and so has no spin here, whether or not r²SCAN would give it a moment.", "AlGaAs₂ is a small ordered cell, which stands for a crystal whose mixed atoms are usually disordered. Its gap and band edges may differ from a random one's by a few tenths of an eV.", "Nothing tests how far the two crystals would react in time, or whether this interface could be grown. Other faces, endings or oxygen contents can give very different values."], "substrate": {"formula": "AlGaAs2", "space_group": "P-4m2", "lattice_lengths_A": [3.996, 3.996, 5.672], "face": "(100)", "cells_in_the_ending": 1, "outer_planes_before_relaxing": "AlAs, GaAs at 2.0 Å", "on_the_relaxed_bare_face": "each element's outermost atom lies at a depth of 0.0 Å for As, 0.7 Å for Al and 2.1 Å for Ga", "hse06_gap_eV": 1.75, "r2scan_rvv10_gap_without_spin_orbit_coupling_eV": 1.46, "spin_orbit_coupling_included": true, "bare_ionisation_energy_eV": 5.41, "bare_electron_affinity_eV": 3.66}, "film": {"formula": "Cr2AlC", "space_group": "P6_3/mmc", "lattice_lengths_A": [2.824, 2.824, 12.603], "face": "(10-10)", "cells_in_the_ending": 1, "outer_planes_before_relaxing": "Al, Cr₂ at 0.8 Å, C₂ at 1.6 Å, Cr₂Al at 2.4 Å", "on_the_relaxed_bare_face": "each element's outermost atom lies at a depth of 0.0 Å for Al, 1.0 Å for Cr and 1.5 Å for C", "note": "The lattice lengths are the unstrained crystal's, and the bare levels the strained film's.", "bare_work_function_eV": 4.42}, "fit": "2 cells of Cr₂AlC(10-10) on 3 of AlGaAs₂(100), with [1-210] along [001], in 68.0 Å² and 152 atoms; the film is strained by +0.4% and −4.9% in the plane and +2.3% along its normal", "values": {"electron_barrier_eV": 0.61, "hole_barrier_eV": 1.14, "work_of_separation_J_per_m2": 1.05, "shortest_distance_across_A": 2.45, "interface_dipole_eV": 0.15}, "standard_errors": {}, "definitions": {"electron_barrier_eV": "The substrate's conduction edge less the Fermi level.", "hole_barrier_eV": "The Fermi level less the substrate's valence edge.", "work_of_separation_J_per_m2": "The energy to part the interface into two relaxed slabs, with the film still strained.", "shortest_distance_across_A": "The shortest distance between an atom of the substrate and one of the film.", "interface_dipole_eV": "How far joining raises the film's levels against the substrate's, from where a common vacuum level puts them."}, "search": ["the learned potential PET-MAD, with D3's dispersion, relaxed 32 placings of 2 pairs of endings, and has a work of separation of 0.99 J/m² for this one", "AlGaAs₂ ends, before relaxing and in one cell of its face, in AlAs, GaAs at 2.0 Å", "Cr₂AlC ends, before relaxing and in one cell of its face, in Al, Cr₂ at 0.8 Å, C₂ at 1.6 Å, Cr₂Al at 2.4 Å", "AlGaAs₂'s indices are on its ordered cell's axes, and its (100) is the (110) face of its parent zincblende"], "other_endings": ["in the same DFT with AlGaAs₂ ending in GaAs, AlAs at 2.0 Å, which ranks 0.06 J/m² behind: electron barrier 0.70 eV, hole barrier 1.05 eV, dipole −0.03 eV and work of separation 1.00 J/m², with a bare ionisation energy of 5.51 eV for AlGaAs₂ and Cr–As nearest across (its joined cell's furthest atom, of Ga, moved 0.61 Å)"], "bonding": "shortest distance across 2.45 Å (Cr–As, the film's atom first); contacts within 1.17 times their covalent radii and 0.7 Å of both atoms' shortest: Cr–As 5.9 per nm² at 2.45–2.60 Å, Cr–Al 2.9 per nm² at 2.56 Å, Al–Al 2.9 per nm² at 2.57–2.62 Å, Al–As 2.9 per nm² at 2.61–2.63 Å", "structure": {"cell_A": [[0.0, 5.672, 0.0], [-11.988, 0.0, 0.0], [0.0, 0.0, 50.4]], "symbols": "Ga As Al As Ga As Al As Ga As Al As Ga As Al As Ga As Al As Ga As Al As Ga As Al As Ga As Al As Ga As Al As Ga As Al As Ga As Al As Ga As Al As Ga As Al As Ga As Al As Ga As Al As Ga As Al As Ga As Al As Ga As Al As Al Cr Cr C C Cr Cr Al Cr Cr Al C C Cr Cr Al Cr Cr Al C C Cr Cr Al Cr Cr Al C C Cr Cr Al Cr Cr Al C C Cr Cr Al Al Cr Cr C C Cr Cr Al Cr Cr Al C C Cr Cr Al Cr Cr Al C C Cr Cr Al Cr Cr Al C C Cr Cr Al Cr Cr Al C C Cr Cr Al", "substrate_atoms": 72, "positions_from_the_learned_potential_A": [[-7.99, 5.25, 7.68], [-6.0, 4.08, 6.98], [-5.99, 2.85, 9.12], [-7.99, 1.43, 9.23], [-7.99, 5.65, 11.23], [-5.99, 4.22, 11.19], [-5.99, 2.84, 13.21], [-7.99, 1.42, 13.21], [-7.99, 0.0, 15.21], [-5.99, 4.25, 15.21], [-5.99, 2.84, 17.21], [-7.99, 1.42, 17.21], [-7.99, 0.0, 19.2], [-5.99, 4.25, 19.2], [-5.99, 2.84, 21.2], [-7.99, 1.42, 21.2], [-7.99, 0.0, 23.2], [-5.99, 4.25, 23.2], [-6.07, 2.88, 25.24], [-8.0, 1.39, 25.24], [-7.99, 0.15, 27.4], [-6.08, 4.21, 27.33], [-5.99, 2.79, 29.4], [-8.0, 1.35, 29.53], [-4.0, 5.25, 7.68], [-2.0, 4.08, 6.98], [-2.0, 2.85, 9.12], [-4.0, 1.43, 9.23], [-3.99, 5.65, 11.23], [-2.0, 4.22, 11.19], [-2.0, 2.84, 13.21], [-4.0, 1.42, 13.21], [-4.0, 0.0, 15.21], [-2.0, 4.25, 15.21], [-2.0, 2.84, 17.21], [-4.0, 1.42, 17.21], [-4.0, 0.0, 19.2], [-2.0, 4.25, 19.2], [-2.0, 2.84, 21.2], [-4.0, 1.42, 21.2], [-4.0, 0.0, 23.2], [-2.0, 4.25, 23.2], [-2.0, 2.77, 25.11], [-4.06, 1.46, 25.17], [-4.13, 5.58, 27.03], [-2.0, 4.34, 26.99], [-2.02, 2.63, 28.63], [-4.0, 1.19, 29.14], [-0.0, 5.25, 7.68], [-9.99, 4.08, 6.98], [-9.99, 2.85, 9.12], [-0.0, 1.43, 9.23], [-11.98, 5.65, 11.23], [-9.99, 4.22, 11.19], [-9.99, 2.84, 13.21], [0.0, 1.42, 13.21], [0.0, 0.0, 15.21], [-9.99, 4.25, 15.21], [-9.99, 2.84, 17.21], [0.0, 1.42, 17.21], [0.0, 0.0, 19.2], [-9.99, 4.25, 19.2], [-9.99, 2.84, 21.2], [0.0, 1.42, 21.2], [0.0, 0.0, 23.2], [-9.99, 4.25, 23.2], [-9.92, 2.88, 25.24], [-11.94, 1.46, 25.17], [-11.86, 5.58, 27.04], [-9.9, 4.21, 27.33], [-10.0, 2.79, 29.4], [-0.02, 1.21, 29.14], [-7.99, 1.48, 43.42], [-9.93, 2.89, 42.43], [-6.05, 2.9, 42.44], [-4.86, 1.48, 41.99], [-11.12, 1.48, 41.99], [-0.04, 2.89, 41.02], [-3.96, 2.9, 41.01], [-7.99, 2.9, 40.93], [-10.04, 1.48, 40.22], [-5.94, 1.48, 40.22], [-2.0, 1.48, 40.24], [-4.92, 2.9, 39.38], [-11.07, 2.89, 39.38], [-0.08, 4.31, 38.52], [-3.92, 4.31, 38.53], [-7.99, 4.31, 38.56], [-9.97, 2.9, 37.75], [-6.02, 2.89, 37.75], [-2.0, 2.9, 37.69], [-4.99, 1.48, 36.92], [-10.99, 1.48, 36.92], [-0.02, 2.9, 36.06], [-3.98, 2.89, 36.06], [-7.99, 2.9, 36.13], [-9.92, 1.48, 35.3], [-6.06, 1.48, 35.3], [-2.0, 1.49, 35.26], [-5.06, 2.88, 34.43], [-10.92, 2.89, 34.43], [-11.91, 4.31, 33.59], [-4.08, 4.31, 33.59], [-7.99, 4.31, 33.63], [-9.91, 2.91, 32.83], [-6.08, 2.91, 32.83], [-2.0, 2.99, 32.89], [-5.21, 1.49, 31.9], [-10.78, 1.49, 31.9], [-11.89, 2.88, 31.16], [-4.09, 2.87, 31.16], [-2.0, 1.41, 30.9], [-7.99, 4.31, 43.42], [-9.93, 0.06, 42.43], [-6.05, 0.06, 42.44], [-4.86, 4.31, 41.99], [-11.12, 4.31, 41.99], [-0.04, 0.06, 41.02], [-3.96, 0.06, 41.01], [-7.99, 0.06, 40.93], [-10.04, 4.31, 40.22], [-5.94, 4.32, 40.22], [-2.0, 4.32, 40.24], [-4.92, 0.06, 39.38], [-11.07, 0.06, 39.38], [-0.08, 1.47, 38.52], [-3.92, 1.48, 38.53], [-7.99, 1.48, 38.56], [-9.97, 0.06, 37.75], [-6.02, 0.06, 37.75], [-2.0, 0.06, 37.69], [-4.99, 4.31, 36.92], [-10.99, 4.31, 36.92], [-0.02, 0.06, 36.06], [-3.98, 0.06, 36.06], [-7.99, 0.06, 36.13], [-9.92, 4.31, 35.3], [-6.06, 4.31, 35.3], [-2.0, 4.3, 35.27], [-5.06, 0.07, 34.42], [-10.92, 0.07, 34.42], [-11.97, 1.48, 33.56], [-4.02, 1.48, 33.56], [-7.99, 1.49, 33.62], [-9.91, 0.05, 32.83], [-6.07, 0.05, 32.83], [-1.99, 5.66, 32.98], [-5.18, 4.3, 31.82], [-10.8, 4.31, 31.82], [-11.94, 0.07, 31.33], [-4.04, 0.07, 31.34], [-2.0, 4.4, 30.51]], "relaxed_positions_A": [[-7.99, 5.25, 7.68], [-6.0, 4.08, 6.98], [-5.99, 2.85, 9.12], [-7.99, 1.43, 9.23], [-7.99, 5.65, 11.23], [-5.99, 4.22, 11.19], [-5.99, 2.84, 13.21], [-7.99, 1.42, 13.21], [-7.99, 0.0, 15.21], [-5.99, 4.25, 15.21], [-5.99, 2.84, 17.21], [-7.99, 1.42, 17.21], [-7.99, 0.0, 19.2], [-5.99, 4.25, 19.2], [-5.99, 2.84, 21.2], [-7.99, 1.42, 21.2], [-7.99, 0.0, 23.2], [-5.99, 4.25, 23.2], [-6.07, 2.88, 25.26], [-7.99, 1.38, 25.25], [-7.99, 0.18, 27.44], [-6.09, 4.2, 27.36], [-6.01, 2.82, 29.49], [-8.0, 1.36, 29.6], [-4.0, 5.25, 7.68], [-2.0, 4.08, 6.98], [-2.0, 2.85, 9.12], [-4.0, 1.43, 9.23], [-3.99, 5.65, 11.23], [-2.0, 4.22, 11.19], [-2.0, 2.84, 13.21], [-4.0, 1.42, 13.21], [-4.0, 0.0, 15.21], [-2.0, 4.25, 15.21], [-2.0, 2.84, 17.21], [-4.0, 1.42, 17.21], [-4.0, 0.0, 19.2], [-2.0, 4.25, 19.2], [-2.0, 2.84, 21.2], [-4.0, 1.42, 21.2], [-4.0, 0.0, 23.2], [-2.0, 4.25, 23.2], [-2.0, 2.78, 25.13], [-4.05, 1.46, 25.16], [-4.13, 5.57, 27.02], [-2.0, 4.36, 26.99], [-2.02, 2.61, 28.59], [-4.01, 1.19, 29.14], [-0.0, 5.25, 7.68], [-9.99, 4.08, 6.98], [-9.99, 2.85, 9.12], [-0.0, 1.43, 9.23], [-11.98, 5.65, 11.23], [-9.99, 4.22, 11.19], [-9.99, 2.84, 13.21], [0.0, 1.42, 13.21], [0.0, 0.0, 15.21], [-9.99, 4.25, 15.21], [-9.99, 2.84, 17.21], [0.0, 1.42, 17.21], [0.0, 0.0, 19.2], [-9.99, 4.25, 19.2], [-9.99, 2.84, 21.2], [0.0, 1.42, 21.2], [0.0, 0.0, 23.2], [-9.99, 4.25, 23.2], [-9.92, 2.88, 25.26], [-11.93, 1.46, 25.17], [-11.85, 5.58, 27.03], [-9.9, 4.2, 27.36], [-9.98, 2.83, 29.49], [-0.01, 1.2, 29.13], [-7.99, 1.42, 43.44], [-9.93, 2.83, 42.46], [-6.05, 2.84, 42.46], [-4.86, 1.42, 42.02], [-11.12, 1.42, 42.02], [-0.04, 2.83, 41.05], [-3.95, 2.84, 41.04], [-7.99, 2.84, 40.96], [-10.04, 1.42, 40.25], [-5.94, 1.42, 40.25], [-2.0, 1.42, 40.27], [-4.92, 2.84, 39.41], [-11.06, 2.83, 39.41], [-0.08, 4.25, 38.55], [-3.91, 4.25, 38.55], [-7.99, 4.26, 38.59], [-9.96, 2.84, 37.78], [-6.01, 2.83, 37.78], [-2.0, 2.84, 37.72], [-4.99, 1.42, 36.95], [-10.98, 1.42, 36.95], [-0.01, 2.83, 36.09], [-3.98, 2.83, 36.09], [-7.99, 2.83, 36.12], [-9.94, 1.42, 35.32], [-6.04, 1.42, 35.32], [-1.99, 1.42, 35.27], [-5.03, 2.83, 34.43], [-10.94, 2.83, 34.44], [-11.97, 4.25, 33.61], [-4.01, 4.25, 33.61], [-7.99, 4.25, 33.6], [-9.93, 2.84, 32.84], [-6.05, 2.84, 32.84], [-1.99, 2.87, 32.9], [-5.17, 1.42, 31.93], [-10.81, 1.42, 31.93], [-11.9, 2.82, 31.17], [-4.07, 2.82, 31.17], [-2.0, 1.34, 30.82], [-7.99, 4.25, 43.44], [-9.93, -0.0, 42.46], [-6.05, -0.0, 42.46], [-4.86, 4.25, 42.02], [-11.12, 4.25, 42.02], [-0.04, -0.0, 41.05], [-3.95, 0.0, 41.04], [-7.99, 0.0, 40.96], [-10.04, 4.25, 40.25], [-5.94, 4.26, 40.25], [-2.0, 4.26, 40.27], [-4.92, 0.0, 39.41], [-11.06, -0.0, 39.41], [-0.08, 1.41, 38.55], [-3.91, 1.42, 38.55], [-7.99, 1.42, 38.59], [-9.96, 0.0, 37.78], [-6.01, -0.0, 37.78], [-2.0, 0.0, 37.72], [-4.99, 4.25, 36.95], [-10.98, 4.25, 36.95], [-0.01, -0.0, 36.09], [-3.98, -0.0, 36.09], [-7.99, -0.0, 36.12], [-9.94, 4.25, 35.32], [-6.04, 4.25, 35.32], [-1.99, 4.24, 35.28], [-5.04, -0.0, 34.44], [-10.94, 0.0, 34.44], [-11.98, 1.42, 33.6], [-3.99, 1.42, 33.6], [-7.99, 1.41, 33.59], [-9.94, -0.02, 32.84], [-6.04, -0.02, 32.84], [-1.99, 5.63, 32.94], [-5.17, 4.25, 31.83], [-10.81, 4.25, 31.83], [-11.94, 0.01, 31.28], [-4.04, 0.01, 31.29], [-1.99, 4.32, 30.59]], "largest_force_eV_per_A": 0.038}, "run_times": ["structure search with the learned potential PET-MAD and D3 (152 atoms): 199 s on 16 vCPUs (Intel Xeon).", "r²SCAN+rVV10 potentials and edges of a bulk crystal in our DFT code (4 atoms): 7 s on 16 vCPUs (Intel Xeon).", "HSE06 band edges of a bulk crystal in our DFT code (4 atoms): 9 s on 16 vCPUs (AMD EPYC).", "r²SCAN+rVV10 relaxation of a slab in our DFT code, 5 runs (72 to 152 atoms): 48 to 2,566 s each on 16 vCPUs (AMD EPYC, Intel Xeon).", "r²SCAN+rVV10 single point of a slab in our DFT code, 5 runs (72 to 152 atoms): 124 to 1,282 s each on 16 vCPUs (Intel Xeon)."]}